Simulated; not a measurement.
{"title": "Diffusion of Co through Mo₃Si, as an interstitial", "series": ["Co in silicides, between the sites", "Guests in Mo₃Si, between the sites"], "method": "Plane-wave PAW DFT in our DFT code, in a neutral periodic cell of the ideal crystal, of fixed size, at 0 K, with no zero-point energy or spin–orbit coupling. The learned potential PET-MAD-S 1.6 proposed starting structures, and gives none of the values. r²SCAN relaxed them with quicker settings: a 2×2×2 k-mesh, a smearing of 0.2 eV, coarser grids, larger cores for a host's late metals, and plane waves that fade out around 390 eV. r²SCAN's energies are single points at those structures, on a 5×5×5 mesh (interpolated from a coarser one) with that cutoff at 510 eV and a search for lower electronic and magnetic states, and are extrapolated from a smearing of 0.1 eV to none. PBEsol, RPBE and optB86b-vdW gave single points on the coarse mesh, with spin only where r²SCAN has moments and with those structures stretched to each one's own lattice, and take r²SCAN's correction for the mesh.", "search": "The potential found 4 forms and tried 27 paths between them. r²SCAN then made 7 relaxations, screened the saddles that could matter by single points, and made 2 climbing-image elastic bands, from bent starts. No saddle's vibrations were calculated. The search lets the guest push out a host atom that stays near, but adds no other defect to the ideal crystal. This is diffusion through the perfect lattice, while in a real film grain boundaries are often much faster.", "definitions": "The migration barrier is the highest saddle of the lowest path found on which the guest can travel without end, over the defect's lowest form. The highest saddle over the guest's own element is the solution energy plus the barrier. The guest comes from hexagonal close-packed Co, whose atoms' moments, in μB, are 1.8 in r²SCAN, 1.6 in PBEsol, 1.6 in RPBE and 1.6 in optB86b-vdW. A relaxation volume is by how much the defect would swell a free crystal, and directions are on the conventional cell's three axes.", "known_errors": "Interstitials' barriers in compounds haven't been checked against measurements. In tests, a final mesh 1.6 times as dense moved 9 barriers by 0.01 eV on average (0.4% of their size, and 0.03 eV at most), and 21 vacancies' formation energies by 0.03 eV on average (1.4% of their size, and 0.13 eV at most). Cells of twice the size moved 14 barriers by 0.09 eV on average (3.0% of their size, and 0.39 eV at most), and 12 vacancies' formation energies by 0.07 eV on average (2.3% of their size, and 0.29 eV at most). VASP in our DFT code's place moved 7 barriers by 0.01 eV on average (0.3% of their size, and 0.02 eV at most), and 4 vacancies' formation energies by 0.01 eV on average (0.3% of their size, and 0.02 eV at most). The search can miss a lower path or form. Of 53 routes that a test searched again, twice as hard and with other potentials, 4 ended with a saddle or a resting form over 0.1 eV lower, and 2 with one that much higher, by up to 23% of the barrier. ", "host": {"name": "Mo₃Si", "structure": "Cr₃Si type (A15)", "space_group": "Pm-3n (223)", "r²SCAN lattice constants, Å": [4.884, 4.884, 4.884], "r²SCAN bulk modulus, GPa": 264, "supercell": "128 sites, at least 13.81 Å from their images", "formation energy, eV per atom": {"r²SCAN": -0.33, "PBEsol": -0.37, "RPBE": -0.31, "optB86b-vdW": -0.31}, "r²SCAN mean Bader charges, e": {"Mo": 0.2, "Si": -0.62}, "r²SCAN chemical potentials, in eV from the pure elements'": {"Mo-rich": {"Mo": 0.0, "Si": -1.32}, "Si-rich": {"Mo": -0.44, "Si": 0.0}}}, "values": {"solution energy, eV": {"r²SCAN": 4.73, "PBEsol": 4.44, "RPBE": 4.29, "optB86b-vdW": 4.27}, "directions": "That barrier is for travel in all three dimensions."}, "the lowest form, in r²SCAN": {"form": "The guest lies off the sites, 1.72 Å from the nearest.", "guest's nearest atoms' distances, Å": {"Mo": [2.17, 2.17, 2.18], "Si": [2.24, 2.24]}, "guest's Bader charge, e": -0.84, "guest's Bader volume, Å³": 11.7, "guest's moment, μB": 0.0, "relaxation volume, Å³": 16.2, "atoms around the guest (x y z from it, Å)": "Mo 1.54 0.01 1.54; Mo 0.01 1.54 -1.54; Mo -1.54 -1.54 0.00; Si -1.29 1.30 1.30; Si 1.30 -1.29 -1.30; Mo -1.22 -1.22 2.42; Mo -2.41 1.23 -1.23; Mo 1.23 -2.42 1.23; Mo -1.22 -1.22 -2.42; Mo 1.24 2.43 1.23; Mo 2.43 1.23 -1.23"}, "run_times": ["r²SCAN relaxation of the perfect supercell, in our DFT code (128 atoms): 153 s on 16 vCPUs (Intel Xeon).", "r²SCAN single points at the full cutoff, on the fine mesh with a search for lower electronic states, and on the coarse mesh, in our DFT code, 3 runs (128 to 129 atoms): 41 to 56 s each on one H100.", "single points in PBEsol, RPBE, optB86b-vdW, in our DFT code, 2 runs (128 to 129 atoms): 14 to 24 s each on one H100.", "relaxations of a reference crystal or molecule in each functional, in our DFT code, 8 runs (1 to 8 atoms): 6 to 30 s each on 8 vCPUs (AMD EPYC).", "a search for forms and paths with the learned potential PET-MAD-S 1.6, which only proposes structures (129 atoms): 838 s on 8 vCPUs (Intel Xeon).", "a stretch of the search for the lowest path, which is many r²SCAN relaxations and elastic bands, in our DFT code (129 atoms): 118 s on one H100."]}